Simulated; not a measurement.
{"formula": "Fr2NaScCl6", "space_group": "Fm-3m", "property": "effective masses", "method": {"name": "r²SCAN+rVV10 without spin–orbit coupling or phonons, as the bare bands' conductivity masses, averaged over each edge's carriers at 300 K", "program": "The DFT code and BoltzTraP2 26.3.1", "known_error": "We have no test on bands as narrow as its electrons', whose masses depend strongly on the functional, and whose real carriers often hop as small polarons, while in our tests the holes' masses of nine semiconductors were 13% off HSE06's."}, "notes": ["The distance to the next band is the least at one k-point, among the states within 0.1 eV of the edge.", "Spin–orbit coupling on its heavy atoms can change the masses markedly.", "Spin–orbit coupling splits a degenerate valence top, and in our tests on nine cubic crystals made the holes' density-of-states mass 1.8 times lighter.", "The remaining notes are on the crystal's structure and ground state.", "Nearly all the compounds of Fr from which the hull is built are copies of like elements' compounds, so a missing competing phase is likelier than usual.", "The gap of a halide in r²SCAN+rVV10 is typically 25 to 35% too narrow, by our tests."], "structure": {"cell": {"a": 10.484}, "sites": [["Fr", "8c", 0.25, 0.25, 0.25], ["Na", "4a", 0, 0, 0], ["Sc", "4b", 0.5, 0.5, 0.5], ["Cl", "24e", 0.2624, 0, 0]], "relaxed_in": "r²SCAN+rVV10", "starting_structure": "a guess, made by putting other elements into another crystal's structure, with its cell estimated from like compounds, by learned potentials and a fit to DFT's volumes"}, "values": {"electron_mass_mₑ": 4.3, "electron_density_of_states_mass_mₑ": 12, "effective_density_of_conduction_states_at_300_K_per_cm3": 1.1e+21, "conduction_bottom_at": "X", "distance_to_the_next_conduction_band_eV": 0.0, "hole_mass_mₑ": 2.5, "hole_density_of_states_mass_mₑ": 9.5, "effective_density_of_valence_states_at_300_K_per_cm3": 7.3e+20, "valence_top_at": "Γ", "distance_to_the_next_valence_band_eV": 0.0}, "ground_state": {"method": "r²SCAN+rVV10", "program": "dft", "energy_above_hull_meV_per_atom": 0, "magnetic_order": "none"}, "notes_on_the_results": {"notes": ["Three bands meet at the valence top, to within 5 meV."]}, "run_times": {"this_property": ["r²SCAN+rVV10 single point with band energies, 3 runs (10 atoms, 3×3×3 k-mesh): from 18 s (bands at 16 k-points) to 23 s (bands at 3 k-points) on 4 vCPUs (Intel Xeon), summing to 63 s.", "r²SCAN+rVV10 single point with band energies, 4 runs (10 atoms, 3×3×3 k-mesh): from 8 s (bands at 80 k-points) to 33 s (bands at 320 k-points) on 16 vCPUs, summing to 88 s.", "BoltzTraP2, band interpolation and Boltzmann transport (10 atoms, 9 bands, 176 irreducible k-points): 9 s on 4 vCPUs (AMD EPYC).", "Together these used 28 vCPU-minutes."]}}